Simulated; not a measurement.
{"material": "I4/mcm Pt₃Ge(101) on P6₃/mmc GaS(0001)", "family": "metals on semiconductors and insulators", "design": {"substrate": "GaS", "film": "Pt3Ge", "fit": 1}, "method": "One abrupt interface between two stoichiometric slabs in vacuum, at 0 K, with the film strained to the substrate. Indices are on the axes of each space group's standard setting. Each crystal was relaxed beforehand in r²SCAN+rVV10 in VASP. The learned potential PET-MAD ranked its faces and endings, and with D3 chose the arrangement, and but for magnetic metals and some other magnets set the film's thinning and inner displacements and each slab's far face, which DFT holds as they are. r²SCAN+rVV10 in our DFT code (PAW, 480 eV, dipole correction) relaxed up to 6 Å on each side of the interface, and the same atoms of each slab alone, for up to three pairs of endings. The values are those of the pair with the highest work of separation less the cost of its two cuts, which is the potential's less what the bare slabs gain in DFT. Band edges are those of the unstrained bulk crystals in HSE06, plus any spin–orbit shift from r²SCAN in VASP, lined up by the atoms' potentials in each slab's middle, and followed to the interface along any field there.", "check_against_measurements": {"summary": "The barriers were compared with published measurements on 249 pairs, whatever face was measured and with a pair's two barriers related by its measured gap, and were 0.45 eV off for electrons and 0.53 for holes (root mean square), with the largest misses on wide gaps. Their differences between two substrates under one metal beat predicting none, though for electrons only narrowly without the gaps of over 5 eV, but those between two metals on one substrate didn't: they were 0.44 eV off against 0.38, though 70% of those measured at 0.2 eV or more had the right sign. The works were compared with those of 62 pairs, mostly from liquid drops on ceramics or glass and then raised by 28% (the median by which the solid metals' calculated surface energies exceed their liquids' measured surface tensions), and were 0.76 J/m² too high on average, most of all on nitrides, SiC and diamond, and their differences were worse than predicting none (1.04 against 0.54 J/m²). The dipole is unchecked. Where two metals' barriers were calculated to differ by 0.65 eV or more, the measured difference was typically a third of that, so a ranking of metals is the calculation's, and may not hold in real contacts. The 25 electron barriers that were calculated at 0.6 eV or less, with 1.5 eV or more for holes, were 0.5 eV too low on average. About a fifth of the library was added after this comparison: most of its magnets, ordered alloys and semimetals, every crystal of over 24 atoms, and those with Pr, Nd or a noble gas. Eleven electron barriers with those metals, seven of them Cr's, were then 0.77 eV off, or 0.43 without Cr on BN, which was 2.2 eV too low. Three more were stopped unfinished.", "properties": {"electron barrier": {"bar": "missed, with an error in a change of substrate of 0.63 eV, against a bar of 0.40 and 1.31 for predicting no change", "least_change_taken_as_resolved": "0.65 eV"}, "hole barrier": {"bar": "missed, with an error in a change of substrate of 0.80 eV, against a bar of 0.40 and 1.71 for predicting no change", "least_change_taken_as_resolved": "0.8 eV"}}, "failed": {"a barrier's change between two metals on one substrate": "an error of 0.44 eV, against a bar of 0.40 and 0.38 for predicting no change", "work of separation": "an error in a change of 1.04 J/m², against a bar of 0.45 and 0.54 for predicting no change"}}, "known_limit": "Against measurements of liquid metals on crystals with a gap, this method's works of separation did worse than predicting no change. They are those of ideal, clean faces, and can be many times the measured ones, above all on diamond, SiC and nitrides.", "warnings": ["Nothing tests how far the two crystals would react in time, or whether this interface could be grown. Other faces, endings or oxygen contents can give very different values."], "substrate": {"formula": "GaS", "space_group": "P6_3/mmc", "lattice_lengths_A": [3.578, 3.578, 15.471], "face": "(0001)", "cells_in_the_ending": 1, "outer_planes_before_relaxing": "S, Ga at 1.1 Å", "on_the_relaxed_bare_face": "each element's outermost atom lies at a depth of 0.0 Å for S and 1.1 Å for Ga", "hse06_gap_eV": 2.28, "r2scan_rvv10_gap_without_spin_orbit_coupling_eV": 1.82, "spin_orbit_coupling_included": true, "bare_ionisation_energy_eV": 6.06, "bare_electron_affinity_eV": 3.79}, "film": {"formula": "Pt3Ge", "space_group": "I4/mcm", "lattice_lengths_A": [5.519, 5.519, 7.98], "face": "(101)", "cells_in_the_ending": 1, "outer_planes_before_relaxing": "Pt₂Ge, Pt at 0.5 Å, Pt₂Ge at 2.4 Å, Pt at 2.8 Å", "on_the_relaxed_bare_face": "each element's outermost atom lies at a depth of 0.0 Å for Ge and 0.1 Å for Pt", "note": "The lattice lengths are the unstrained crystal's, and the bare levels the strained film's.", "bare_work_function_eV": 5.41}, "fit": "3 cells of Pt₃Ge(101) on 7 of GaS(0001), with [13-1] along [5-4-10], in 77.6 Å² and 156 atoms; the film is strained by −1.0% and −2.4% in the plane and +2.9% along its normal", "values": {"electron_barrier_eV": 0.64, "hole_barrier_eV": 1.63, "work_of_separation_J_per_m2": 0.54, "shortest_distance_across_A": 2.44, "interface_dipole_eV": 0.98}, "standard_errors": {}, "definitions": {"electron_barrier_eV": "The substrate's conduction edge less the Fermi level.", "hole_barrier_eV": "The Fermi level less the substrate's valence edge.", "work_of_separation_J_per_m2": "The energy to part the interface into two relaxed slabs, with the film still strained.", "shortest_distance_across_A": "The shortest distance between an atom of the substrate and one of the film.", "interface_dipole_eV": "How far joining raises the film's levels against the substrate's, from where a common vacuum level puts them."}, "search": ["the learned potential PET-MAD, with D3's dispersion, relaxed 32 placings, and has a work of separation of 0.66 J/m² for this one", "GaS ends, before relaxing and in one cell of its face, in S, Ga at 1.1 Å", "Pt₃Ge ends, before relaxing and in one cell of its face, in Pt₂Ge, Pt at 0.5 Å, Pt₂Ge at 2.4 Å, Pt at 2.8 Å"], "other_endings": [], "bonding": "shortest distance across 2.44 Å (Pt–S, the film's atom first); contacts within 1.17 times their covalent radii and 0.7 Å of both atoms' shortest: Pt–S 6.4 per nm² at 2.44–2.77 Å", "structure": {"cell_A": [[-1.789, 9.297, 0.0], [-7.157, -6.198, 0.0], [0.0, 0.0, 48.0]], "symbols": "S Ga Ga S S Ga Ga S S Ga Ga S S Ga Ga S S Ga Ga S S Ga Ga S S Ga Ga S S Ga Ga S S Ga Ga S S Ga Ga S S Ga Ga S S Ga Ga S S Ga Ga S S Ga Ga S S Ga Ga S S Ga Ga S S Ga Ga S S Ga Ga S S Ga Ga S S Ga Ga S S Ga Ga S Pt Pt Ge Pt Pt Pt Ge Pt Pt Pt Ge Pt Pt Pt Ge Pt Pt Pt Ge Pt Pt Pt Ge Pt Pt Pt Ge Pt Pt Pt Ge Pt Pt Pt Ge Pt Pt Pt Ge Pt Pt Pt Ge Pt Pt Pt Ge Pt Pt Pt Ge Pt Pt Pt Ge Pt Pt Pt Ge Pt Pt Pt Ge Pt Pt Pt Ge Pt Pt Pt Ge Pt", "substrate_atoms": 84, "positions_from_the_learned_potential_A": [[-5.37, -1.03, 6.71], [-3.58, -2.06, 7.79], [-3.58, -2.07, 10.24], [-5.37, -1.03, 11.31], [-3.58, -2.07, 14.46], [-5.37, -1.03, 15.54], [-5.37, -1.03, 17.98], [-3.58, -2.07, 19.05], [-5.37, -1.03, 22.2], [-3.58, -2.07, 23.29], [-3.58, -2.08, 25.76], [-5.29, -0.94, 26.9], [-7.16, 2.07, 6.71], [-5.37, 1.04, 7.79], [-5.37, 1.03, 10.24], [-7.16, 2.07, 11.31], [-5.37, 1.03, 14.46], [-7.16, 2.07, 15.54], [-7.16, 2.07, 17.98], [-5.37, 1.03, 19.05], [-7.16, 2.07, 22.2], [-5.37, 1.03, 23.24], [-5.37, 1.02, 25.66], [-7.13, 2.0, 26.82], [-3.58, 2.07, 6.71], [-1.79, 1.04, 7.79], [-1.79, 1.03, 10.24], [-3.58, 2.07, 11.31], [-1.79, 1.03, 14.46], [-3.58, 2.07, 15.54], [-3.58, 2.07, 17.98], [-1.79, 1.03, 19.05], [-3.58, 2.07, 22.2], [-1.78, 1.03, 23.25], [-1.73, 1.02, 25.67], [-3.55, 2.1, 26.62], [-5.37, 5.17, 6.71], [-3.58, 4.13, 7.79], [-3.58, 4.13, 10.24], [-5.37, 5.16, 11.31], [-3.58, 4.13, 14.46], [-5.37, 5.16, 15.54], [-5.37, 5.16, 17.98], [-3.58, 4.13, 19.05], [-5.37, 5.16, 22.2], [-3.58, 4.15, 23.24], [-3.58, 4.18, 25.65], [-5.38, 5.09, 26.83], [-7.16, -4.13, 6.71], [-7.16, 4.13, 7.79], [-7.15, 4.13, 10.24], [-7.16, -4.13, 11.31], [-7.16, 4.13, 14.46], [-7.16, -4.13, 15.54], [-7.16, -4.13, 17.98], [-7.16, 4.13, 19.05], [-7.16, -4.13, 22.2], [-7.16, 4.13, 23.26], [-7.14, 4.08, 25.71], [-7.1, -4.22, 26.88], [-1.79, 5.17, 6.71], [-7.16, -2.06, 7.79], [-7.15, -2.07, 10.24], [-1.79, 5.16, 11.31], [-7.16, -2.07, 14.46], [-1.79, 5.16, 15.54], [-1.79, 5.16, 17.98], [-7.16, -2.07, 19.05], [-1.79, 5.16, 22.2], [-7.16, -2.07, 23.32], [-7.14, -2.05, 25.88], [-1.89, 5.18, 26.91], [-1.79, -1.03, 6.71], [-1.79, 7.23, 7.79], [-1.79, 7.23, 10.24], [-1.79, -1.03, 11.31], [-1.79, 7.23, 14.46], [-1.79, -1.03, 15.54], [-1.79, -1.03, 17.98], [-1.79, 7.23, 19.05], [-1.79, -1.03, 22.2], [-1.79, 7.23, 23.27], [-1.8, 7.21, 25.73], [-1.79, -1.0, 26.78], [-5.06, 2.56, 41.13], [-2.43, 3.68, 40.95], [-0.49, 1.34, 41.29], [-2.87, 0.95, 40.88], [-0.78, 0.08, 38.97], [-4.72, 1.46, 38.62], [-3.16, -0.45, 38.82], [-2.11, 2.42, 38.47], [-8.15, 3.56, 36.64], [-1.96, 0.42, 36.42], [-3.61, 2.32, 36.41], [-0.62, 2.86, 36.18], [-3.83, 0.95, 34.3], [-2.55, 3.41, 34.09], [-0.84, 1.38, 34.21], [-5.35, 3.23, 33.72], [-2.13, 1.46, 32.11], [-4.88, 1.38, 31.65], [-2.94, -0.83, 31.64], [-3.59, 3.85, 31.48], [-1.61, 2.85, 29.75], [-2.04, 0.12, 29.5], [-3.95, 2.29, 29.37], [-6.65, -4.93, 29.17], [-6.85, -2.6, 41.13], [-4.22, -1.49, 40.95], [-4.07, 5.47, 41.29], [-6.45, 5.08, 40.88], [-4.36, 4.21, 38.97], [-6.51, -3.7, 38.62], [-6.74, 3.68, 38.82], [-3.9, -2.75, 38.47], [-2.78, 4.6, 36.64], [-5.54, 4.55, 36.42], [-5.4, -2.85, 36.41], [-4.2, 6.99, 36.18], [-5.62, -4.22, 34.3], [-4.28, -1.81, 34.19], [-4.41, 5.45, 34.24], [-7.06, -1.84, 33.9], [-5.71, 5.58, 32.12], [-6.72, -3.7, 31.8], [-6.4, 3.32, 31.34], [-5.3, -1.3, 31.73], [-3.29, -2.37, 29.7], [-5.46, 4.25, 29.23], [-5.68, -2.79, 29.7], [-2.8, 5.35, 29.16], [-3.27, 7.73, 41.13], [-7.8, 2.65, 40.95], [-5.86, 0.3, 41.29], [-8.24, -0.09, 40.88], [-6.15, -0.95, 38.97], [-2.93, 6.63, 38.62], [-1.37, 4.72, 38.82], [-7.48, 1.39, 38.47], [-4.57, -0.57, 36.64], [-7.33, -0.62, 36.42], [-1.82, 7.48, 36.41], [-5.99, 1.83, 36.18], [-2.04, 6.11, 34.3], [-7.93, 2.36, 34.15], [-6.22, 0.45, 34.14], [-1.73, -0.88, 33.81], [-7.47, 0.54, 32.01], [-3.08, 6.55, 31.73], [-1.24, 4.4, 31.8], [-8.77, 2.91, 31.58], [-6.97, 1.83, 29.26], [-7.31, -0.96, 29.68], [-2.18, 7.63, 29.63], [-4.8, 0.02, 29.21]], "relaxed_positions_A": [[-5.37, -1.03, 6.71], [-3.58, -2.06, 7.79], [-3.58, -2.07, 10.24], [-5.37, -1.03, 11.31], [-3.58, -2.07, 14.46], [-5.37, -1.03, 15.54], [-5.37, -1.03, 17.98], [-3.58, -2.07, 19.05], [-5.37, -1.03, 22.2], [-3.58, -2.07, 23.28], [-3.59, -2.1, 25.73], [-5.32, -0.99, 26.84], [-7.16, 2.07, 6.71], [-5.37, 1.04, 7.79], [-5.37, 1.03, 10.24], [-7.16, 2.07, 11.31], [-5.37, 1.03, 14.46], [-7.16, 2.07, 15.54], [-7.16, 2.07, 17.98], [-5.37, 1.03, 19.05], [-7.16, 2.07, 22.2], [-5.37, 1.03, 23.24], [-5.37, 1.0, 25.65], [-7.11, 2.0, 26.83], [-3.58, 2.07, 6.71], [-1.79, 1.04, 7.79], [-1.79, 1.03, 10.24], [-3.58, 2.07, 11.31], [-1.79, 1.03, 14.46], [-3.58, 2.07, 15.54], [-3.58, 2.07, 17.98], [-1.79, 1.03, 19.05], [-3.58, 2.07, 22.2], [-1.78, 1.03, 23.25], [-1.72, 1.01, 25.67], [-3.55, 2.07, 26.62], [-5.37, 5.17, 6.71], [-3.58, 4.13, 7.79], [-3.58, 4.13, 10.24], [-5.37, 5.16, 11.31], [-3.58, 4.13, 14.46], [-5.37, 5.16, 15.54], [-5.37, 5.16, 17.98], [-3.58, 4.13, 19.05], [-5.37, 5.16, 22.2], [-3.58, 4.15, 23.24], [-3.58, 4.17, 25.65], [-5.37, 5.09, 26.84], [-7.16, -4.13, 6.71], [-7.16, 4.13, 7.79], [-7.15, 4.13, 10.24], [-7.16, -4.13, 11.31], [-7.16, 4.13, 14.46], [-7.16, -4.13, 15.54], [-7.16, -4.13, 17.98], [-7.16, 4.13, 19.05], [-7.16, -4.13, 22.2], [-7.16, 4.13, 23.27], [-7.14, 4.08, 25.71], [-7.1, -4.25, 26.91], [-1.79, 5.17, 6.71], [-7.16, -2.06, 7.79], [-7.15, -2.07, 10.24], [-1.79, 5.16, 11.31], [-7.16, -2.07, 14.46], [-1.79, 5.16, 15.54], [-1.79, 5.16, 17.98], [-7.16, -2.07, 19.05], [-1.79, 5.16, 22.2], [-7.17, -2.07, 23.33], [-7.16, -2.1, 25.85], [-1.88, 5.16, 26.92], [-1.79, -1.03, 6.71], [-1.79, 7.23, 7.79], [-1.79, 7.23, 10.24], [-1.79, -1.03, 11.31], [-1.79, 7.23, 14.46], [-1.79, -1.03, 15.54], [-1.79, -1.03, 17.98], [-1.79, 7.23, 19.05], [-1.79, -1.03, 22.2], [-1.78, 7.22, 23.27], [-1.77, 7.19, 25.71], [-1.78, -1.04, 26.73], [-5.09, 2.61, 41.15], [-2.46, 3.73, 40.97], [-0.52, 1.39, 41.31], [-2.9, 1.0, 40.9], [-0.81, 0.13, 39.0], [-4.74, 1.51, 38.64], [-3.19, -0.4, 38.85], [-2.14, 2.47, 38.49], [-8.17, 3.61, 36.66], [-1.99, 0.47, 36.44], [-3.63, 2.37, 36.44], [-0.65, 2.91, 36.21], [-3.85, 1.0, 34.32], [-2.57, 3.46, 34.13], [-0.86, 1.43, 34.23], [-5.36, 3.32, 33.79], [-2.17, 1.54, 32.13], [-4.92, 1.46, 31.74], [-3.0, -0.77, 31.67], [-3.61, 3.91, 31.5], [-1.55, 2.9, 29.73], [-1.97, 0.19, 29.6], [-3.91, 2.35, 29.43], [-6.58, -4.91, 29.24], [-6.88, -2.55, 41.15], [-4.25, -1.44, 40.97], [-4.09, 5.52, 41.31], [-6.47, 5.13, 40.9], [-4.39, 4.26, 39.0], [-6.53, -3.65, 38.64], [-6.77, 3.73, 38.85], [-3.93, -2.7, 38.49], [-2.81, 4.65, 36.66], [-5.57, 4.6, 36.44], [-5.42, -2.8, 36.44], [-4.23, 7.04, 36.21], [-5.64, -4.17, 34.32], [-4.31, -1.76, 34.2], [-4.44, 5.54, 34.22], [-7.1, -1.79, 33.92], [-5.75, 5.64, 32.08], [-6.75, -3.67, 31.83], [-6.48, 3.37, 31.36], [-5.37, -1.23, 31.76], [-3.24, -2.3, 29.68], [-5.44, 4.31, 29.29], [-5.64, -2.72, 29.71], [-2.81, 5.39, 29.17], [-3.3, 7.78, 41.15], [-7.83, 2.7, 40.97], [-5.88, 0.35, 41.31], [-8.26, -0.04, 40.9], [-6.18, -0.9, 39.0], [-2.95, 6.68, 38.64], [-1.4, 4.77, 38.85], [-7.51, 1.44, 38.49], [-4.6, -0.52, 36.66], [-7.36, -0.57, 36.44], [-1.84, 7.53, 36.44], [-6.02, 1.88, 36.21], [-2.06, 6.16, 34.32], [-7.92, 2.41, 34.18], [-6.24, 0.48, 34.16], [-1.74, -0.82, 33.84], [-7.51, 0.6, 32.02], [-3.1, 6.58, 31.76], [-1.24, 4.46, 31.76], [-8.85, 2.95, 31.65], [-6.9, 1.86, 29.27], [-7.27, -0.89, 29.62], [-2.13, 7.67, 29.65], [-4.73, 0.09, 29.32]], "largest_force_eV_per_A": 0.027}, "run_times": ["structure search with the learned potential PET-MAD and D3 (156 atoms): 170 s on 16 vCPUs (Intel Xeon).", "r²SCAN+rVV10 potentials and edges of a bulk crystal in our DFT code (8 atoms): 5 s on 16 vCPUs (AMD EPYC).", "HSE06 band edges of a bulk crystal in our DFT code (8 atoms): 5 s on 16 vCPUs (AMD EPYC).", "r²SCAN+rVV10 relaxation of a slab in our DFT code, 3 runs (72 to 156 atoms): 29 to 525 s each on 16 vCPUs (AMD EPYC, Intel Xeon).", "r²SCAN+rVV10 single point of a slab in our DFT code (156 atoms): 170 s on 60 vCPUs (AMD EPYC).", "r²SCAN+rVV10 single point of a slab in our DFT code, 2 runs (72 to 84 atoms): 38 to 177 s each on 16 vCPUs (AMD EPYC, Intel Xeon)."]}